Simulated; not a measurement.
{"material": "Fm-3m HoS(100) on Fddd Ag₂SO₄(011)", "family": "metals on semiconductors and insulators", "design": {"substrate": "Ag2SO4", "film": "HoS", "fit": 1}, "method": "One abrupt interface between two stoichiometric slabs in vacuum, at 0 K, with the film strained to the substrate. Indices are on the axes of each space group's standard setting. Each crystal was relaxed beforehand in r²SCAN+rVV10 in VASP. The learned potential PET-MAD ranked its faces and endings, and with D3 chose the arrangement, and but for magnetic metals and some other magnets set the film's thinning and inner displacements and each slab's far face, which DFT holds as they are. r²SCAN+rVV10 in our DFT code (PAW, 480 eV, dipole correction) relaxed up to 6 Å on each side of the interface, and the same atoms of each slab alone, for up to three pairs of endings. The values are those of the pair with the highest work of separation less the cost of its two cuts, which is the potential's less what the bare slabs gain in DFT. Band edges are those of the unstrained bulk crystals in HSE06, plus any spin–orbit shift from r²SCAN in VASP, lined up by the atoms' potentials in each slab's middle, and followed to the interface along any field there.", "check_against_measurements": {"summary": "The barriers were compared with published measurements on 249 pairs, whatever face was measured and with a pair's two barriers related by its measured gap, and were 0.45 eV off for electrons and 0.53 for holes (root mean square), with the largest misses on wide gaps. Their differences between two substrates under one metal beat predicting none, though for electrons only narrowly without the gaps of over 5 eV, but those between two metals on one substrate didn't: they were 0.44 eV off against 0.38, though 70% of those measured at 0.2 eV or more had the right sign. The works were compared with those of 62 pairs, mostly from liquid drops on ceramics or glass and then raised by 28% (the median by which the solid metals' calculated surface energies exceed their liquids' measured surface tensions), and were 0.76 J/m² too high on average, most of all on nitrides, SiC and diamond, and their differences were worse than predicting none (1.04 against 0.54 J/m²). The dipole is unchecked. Where two metals' barriers were calculated to differ by 0.65 eV or more, the measured difference was typically a third of that, so a ranking of metals is the calculation's, and may not hold in real contacts. The 25 electron barriers that were calculated at 0.6 eV or less, with 1.5 eV or more for holes, were 0.5 eV too low on average. About a fifth of the library was added after this comparison: most of its magnets, ordered alloys and semimetals, every crystal of over 24 atoms, and those with Pr, Nd or a noble gas. Eleven electron barriers with those metals, seven of them Cr's, were then 0.77 eV off, or 0.43 without Cr on BN, which was 2.2 eV too low. Three more were stopped unfinished.", "properties": {"electron barrier": {"bar": "missed, with an error in a change of substrate of 0.63 eV, against a bar of 0.40 and 1.31 for predicting no change", "least_change_taken_as_resolved": "0.65 eV"}, "hole barrier": {"bar": "missed, with an error in a change of substrate of 0.80 eV, against a bar of 0.40 and 1.71 for predicting no change", "least_change_taken_as_resolved": "0.8 eV"}}, "failed": {"a barrier's change between two metals on one substrate": "an error of 0.44 eV, against a bar of 0.40 and 0.38 for predicting no change", "work of separation": "an error in a change of 1.04 J/m², against a bar of 0.45 and 0.54 for predicting no change"}}, "warnings": ["The 4f electrons of Ho are held in the core, as for a trivalent atom, by pslibrary's PAW files with an added f projector that was set by agreement with VASP.", "Nothing tests how far the two crystals would react in time, or whether this interface could be grown. Other faces, endings or oxygen contents can give very different values."], "caution": "Some of these results are doubtful; see the notes after them.", "substrate": {"formula": "Ag2SO4", "space_group": "Fddd", "lattice_lengths_A": [5.774, 10.155, 12.617], "face": "(011)", "cells_in_the_ending": 1, "outer_planes_before_relaxing": "Ag₂O₂, S₂O₄ at 1.4 Å, Ag₂O₂ at 2.8 Å", "on_the_relaxed_bare_face": "each element's outermost atom lies at a depth of 0.0 Å for O, 0.4 Å for Ag and 1.2 Å for S", "hse06_gap_eV": 3.16, "r2scan_rvv10_gap_without_spin_orbit_coupling_eV": 1.77, "spin_orbit_coupling_included": true, "bare_ionisation_energy_eV": 7.05, "bare_electron_affinity_eV": 3.88}, "film": {"formula": "HoS", "space_group": "Fm-3m", "lattice_lengths_A": [5.457, 5.457, 5.457], "face": "(100)", "cells_in_the_ending": 1, "outer_planes_before_relaxing": "HoS, HoS at 2.7 Å", "on_the_relaxed_bare_face": "each element's outermost atom lies at a depth of 0.0 Å for S and 0.4 Å for Ho", "note": "The lattice lengths are the unstrained crystal's, and the bare levels the strained film's.", "bare_work_function_eV": 2.47}, "fit": "6 cells of HoS(100) on 2 of Ag₂SO₄(011), with [011] along [01-1], in 93.5 Å² and 200 atoms; the film is strained by +4.9% and −0.2% in the plane and −0.4% along its normal", "values": {"electron_barrier_eV": 0.6, "hole_barrier_eV": 2.56, "work_of_separation_J_per_m2": 1.85, "shortest_distance_across_A": 2.1, "interface_dipole_eV": -2.02}, "standard_errors": {}, "definitions": {"electron_barrier_eV": "The substrate's conduction edge less the Fermi level.", "hole_barrier_eV": "The Fermi level less the substrate's valence edge.", "work_of_separation_J_per_m2": "The energy to part the interface into two relaxed slabs, with the film still strained.", "shortest_distance_across_A": "The shortest distance between an atom of the substrate and one of the film.", "interface_dipole_eV": "How far joining raises the film's levels against the substrate's, from where a common vacuum level puts them."}, "search": ["the learned potential PET-MAD, with D3's dispersion, relaxed 32 placings, and has a work of separation of 1.72 J/m² for this one", "Ag₂SO₄ ends, before relaxing and in one cell of its face, in Ag₂O₂, S₂O₄ at 1.4 Å, Ag₂O₂ at 2.8 Å", "HoS ends, before relaxing and in one cell of its face, in HoS, HoS at 2.7 Å", "the potential has no spin, and was given Y in place of Ho"], "other_endings": [], "bonding": "shortest distance across 2.10 Å (Ho–O, the film's atom first); contacts within 1.17 times their covalent radii and 0.7 Å of both atoms' shortest: Ho–O 5.3 per nm² at 2.10–2.18 Å, S–Ag 3.2 per nm² at 2.55–2.87 Å, Ho–Ag 2.1 per nm² at 2.90–2.96 Å", "structure": {"cell_A": [[0.0, 8.098, 0.0], [-11.549, 0.0, 0.0], [0.0, 0.0, 46.08]], "symbols": "Ag Ag O O O O S S O O O O Ag Ag Ag Ag O O O O S S O O O O Ag Ag Ag Ag O O O O S S O O O O Ag Ag Ag Ag O O O O S S O O O O Ag Ag Ag Ag O O O O S S O O O O Ag Ag Ag Ag O O O O S S O O O O Ag Ag Ag Ag O O O O S S O O O O Ag Ag Ag Ag O O O O S S O O O O Ag Ag Ag Ag O O O O S S O O O O Ag Ag Ag Ag O O O O S S O O O O Ag Ag Ho S Ho S Ho S Ho S Ho S Ho S Ho S Ho S Ho S Ho S Ho S Ho S Ho S Ho S Ho S Ho S Ho S Ho S Ho S Ho S Ho S Ho S Ho S Ho S Ho S Ho S Ho S Ho S Ho S Ho S", "substrate_atoms": 140, "positions_from_the_learned_potential_A": [[-4.23, 1.27, 7.5], [-0.12, 5.32, 7.49], [-2.26, 0.46, 7.13], [-2.09, 4.51, 7.13], [-3.85, 5.9, 8.08], [-0.5, 1.86, 8.07], [-1.36, 0.64, 8.27], [-2.99, 4.69, 8.28], [-0.47, 7.56, 8.42], [-3.88, 3.51, 8.43], [-2.21, 4.87, 9.54], [-2.13, 0.82, 9.54], [-0.17, 3.49, 9.8], [-4.18, 7.54, 9.8], [-1.41, 6.72, 10.79], [-2.93, 2.67, 10.8], [-5.18, 5.38, 11.09], [-4.92, 1.33, 11.09], [-0.84, 2.67, 12.17], [-3.49, 6.72, 12.17], [-4.33, 5.5, 12.3], [-0.0, 1.45, 12.3], [-3.49, 4.29, 12.44], [-0.84, 0.24, 12.44], [-4.93, 1.58, 13.52], [-5.17, 5.63, 13.52], [-2.89, 0.3, 13.74], [-1.44, 4.35, 13.74], [-4.33, 3.47, 14.83], [-0.0, 7.52, 14.83], [-2.29, 2.19, 15.04], [-2.04, 6.24, 15.04], [-3.73, 7.58, 16.12], [-0.6, 3.53, 16.12], [-1.44, 2.32, 16.26], [-2.89, 6.37, 16.26], [-0.6, 1.11, 16.4], [-3.73, 5.15, 16.4], [-2.04, 6.49, 17.47], [-2.29, 2.44, 17.47], [-0.0, 5.21, 17.69], [-4.33, 1.16, 17.69], [-1.44, 0.29, 18.78], [-2.89, 4.34, 18.78], [-5.17, 7.11, 19.0], [-4.93, 3.06, 19.0], [-0.84, 4.4, 20.08], [-3.49, 0.35, 20.08], [-4.33, 7.23, 20.21], [-0.0, 3.18, 20.21], [-3.49, 6.02, 20.35], [-0.84, 1.97, 20.35], [-4.92, 3.3, 21.44], [-5.19, 7.32, 21.43], [-2.85, 2.21, 21.52], [-1.48, 6.31, 21.53], [-4.02, 5.28, 22.65], [-0.09, 1.09, 22.67], [-3.17, 3.18, 23.84], [-0.91, 7.01, 23.98], [-2.68, 0.34, 23.25], [-1.25, 4.39, 23.1], [-1.78, 3.58, 24.18], [-2.24, 7.54, 24.32], [-0.92, 2.41, 24.45], [-3.25, 6.5, 24.56], [-2.04, 0.21, 25.63], [-1.88, 4.33, 25.48], [-5.59, 7.66, 25.07], [-4.43, 1.9, 25.27], [-10.01, 1.27, 7.5], [-5.89, 5.32, 7.49], [-8.04, 0.46, 7.13], [-7.87, 4.51, 7.13], [-9.63, 5.9, 8.08], [-6.28, 1.86, 8.07], [-7.13, 0.64, 8.27], [-8.77, 4.69, 8.28], [-6.25, 7.56, 8.42], [-9.65, 3.51, 8.43], [-7.99, 4.87, 9.54], [-7.91, 0.82, 9.54], [-5.95, 3.49, 9.8], [-9.95, 7.54, 9.8], [-7.18, 6.72, 10.79], [-8.7, 2.67, 10.8], [-10.96, 5.38, 11.09], [-10.7, 1.33, 11.09], [-6.62, 2.67, 12.17], [-9.26, 6.72, 12.17], [-10.1, 5.5, 12.3], [-5.77, 1.45, 12.3], [-9.26, 4.29, 12.44], [-6.62, 0.24, 12.44], [-10.7, 1.58, 13.52], [-10.95, 5.63, 13.52], [-8.66, 0.3, 13.74], [-7.22, 4.35, 13.74], [-10.1, 3.47, 14.83], [-5.77, 7.52, 14.83], [-8.06, 2.19, 15.04], [-7.82, 6.24, 15.04], [-9.51, 7.58, 16.12], [-6.37, 3.53, 16.12], [-7.22, 2.32, 16.26], [-8.66, 6.37, 16.26], [-6.37, 1.11, 16.4], [-9.51, 5.15, 16.4], [-7.82, 6.49, 17.47], [-8.06, 2.44, 17.47], [-5.77, 5.21, 17.69], [-10.1, 1.16, 17.69], [-7.22, 0.29, 18.78], [-8.66, 4.34, 18.78], [-10.95, 7.11, 19.0], [-10.7, 3.06, 19.0], [-6.62, 4.4, 20.08], [-9.26, 0.35, 20.08], [-10.1, 7.23, 20.21], [-5.77, 3.18, 20.21], [-9.26, 6.02, 20.35], [-6.62, 1.97, 20.35], [-10.69, 3.27, 21.43], [-10.96, 7.32, 21.42], [-8.59, 2.43, 21.38], [-7.41, 6.12, 21.75], [-9.98, 5.11, 22.8], [-5.35, 1.17, 22.8], [-6.24, 5.67, 23.75], [-7.57, 0.18, 23.32], [-9.28, 1.87, 23.67], [-5.26, 4.56, 25.64], [-6.44, 4.54, 24.69], [-8.75, 0.55, 24.11], [-6.55, 3.25, 24.06], [-9.79, 7.62, 23.99], [-8.39, 0.68, 25.58], [-7.64, 4.86, 25.52], [-10.72, 5.98, 25.28], [-10.26, 3.43, 25.02], [-1.06, 4.61, 38.67], [-10.68, 6.64, 38.95], [-10.68, 6.64, 36.1], [-1.06, 4.61, 36.05], [-1.06, 4.61, 33.34], [-10.68, 6.64, 33.34], [-10.68, 6.64, 30.64], [-1.05, 4.6, 30.46], [-0.95, 4.6, 27.38], [-10.7, 6.73, 27.88], [-8.76, 4.61, 38.67], [-6.83, 6.64, 38.95], [-6.83, 6.64, 36.1], [-8.76, 4.61, 36.05], [-8.76, 4.61, 33.34], [-6.83, 6.64, 33.34], [-6.83, 6.64, 30.65], [-8.78, 4.61, 30.45], [-8.79, 4.65, 27.37], [-6.85, 6.64, 27.91], [-4.91, 4.61, 38.67], [-2.98, 6.64, 38.95], [-2.98, 6.64, 36.1], [-4.91, 4.61, 36.05], [-4.91, 4.61, 33.34], [-2.98, 6.64, 33.34], [-2.99, 6.63, 30.65], [-4.91, 4.61, 30.56], [-4.9, 4.61, 27.79], [-2.97, 6.55, 27.93], [-1.06, 0.57, 38.67], [-10.68, 2.59, 38.95], [-10.68, 2.59, 36.1], [-1.06, 0.56, 36.05], [-1.06, 0.56, 33.34], [-10.68, 2.59, 33.34], [-10.68, 2.58, 30.63], [-1.06, 0.56, 30.48], [-1.16, 0.56, 27.56], [-10.7, 2.53, 27.83], [-8.76, 0.57, 38.67], [-6.83, 2.59, 38.95], [-6.83, 2.59, 36.1], [-8.76, 0.56, 36.05], [-8.76, 0.56, 33.34], [-6.83, 2.59, 33.34], [-6.83, 2.59, 30.63], [-8.76, 0.57, 30.53], [-8.72, 0.59, 27.71], [-6.86, 2.61, 27.89], [-4.91, 0.57, 38.67], [-2.98, 2.59, 38.95], [-2.98, 2.59, 36.1], [-4.91, 0.56, 36.05], [-4.91, 0.56, 33.34], [-2.98, 2.59, 33.34], [-2.99, 2.57, 30.64], [-4.91, 0.56, 30.56], [-4.91, 0.53, 27.81], [-2.97, 2.6, 27.89]], "relaxed_positions_A": [[-4.23, 1.27, 7.5], [-0.12, 5.32, 7.49], [-2.26, 0.46, 7.13], [-2.09, 4.51, 7.13], [-3.85, 5.9, 8.08], [-0.5, 1.86, 8.07], [-1.36, 0.64, 8.27], [-2.99, 4.69, 8.28], [-0.47, 7.56, 8.42], [-3.88, 3.51, 8.43], [-2.21, 4.87, 9.54], [-2.13, 0.82, 9.54], [-0.17, 3.49, 9.8], [-4.18, 7.54, 9.8], [-1.41, 6.72, 10.79], [-2.93, 2.67, 10.8], [-5.18, 5.38, 11.09], [-4.92, 1.33, 11.09], [-0.84, 2.67, 12.17], [-3.49, 6.72, 12.17], [-4.33, 5.5, 12.3], [0.0, 1.45, 12.3], [-3.49, 4.29, 12.44], [-0.84, 0.24, 12.44], [-4.93, 1.58, 13.52], [-5.17, 5.63, 13.52], [-2.89, 0.3, 13.74], [-1.44, 4.35, 13.74], [-4.33, 3.47, 14.83], [0.0, 7.52, 14.83], [-2.29, 2.19, 15.04], [-2.04, 6.24, 15.04], [-3.73, 7.58, 16.12], [-0.6, 3.53, 16.12], [-1.44, 2.32, 16.26], [-2.89, 6.37, 16.26], [-0.6, 1.11, 16.4], [-3.73, 5.15, 16.4], [-2.04, 6.49, 17.47], [-2.29, 2.44, 17.47], [0.0, 5.21, 17.69], [-4.33, 1.16, 17.69], [-1.44, 0.29, 18.78], [-2.89, 4.34, 18.78], [-5.17, 7.11, 19.0], [-4.93, 3.06, 19.0], [-0.84, 4.4, 20.08], [-3.49, 0.35, 20.08], [-4.33, 7.23, 20.21], [0.0, 3.18, 20.21], [-3.49, 6.02, 20.35], [-0.84, 1.97, 20.35], [-4.91, 3.31, 21.42], [-5.2, 7.33, 21.42], [-2.89, 2.13, 21.63], [-1.48, 6.17, 21.56], [-4.12, 5.22, 22.7], [-0.17, 1.14, 22.68], [-3.16, 3.18, 23.94], [-0.97, 6.78, 23.79], [-2.59, 0.38, 23.26], [-1.2, 4.2, 23.05], [-1.75, 3.55, 24.23], [-2.2, 7.45, 24.24], [-0.93, 2.38, 24.61], [-3.31, 6.52, 24.48], [-1.83, 0.02, 25.55], [-1.77, 4.46, 25.43], [-5.67, 7.62, 25.16], [-4.35, 1.79, 25.32], [-10.01, 1.27, 7.5], [-5.89, 5.32, 7.49], [-8.04, 0.46, 7.13], [-7.87, 4.51, 7.13], [-9.63, 5.9, 8.08], [-6.28, 1.86, 8.07], [-7.13, 0.64, 8.27], [-8.77, 4.69, 8.28], [-6.25, 7.56, 8.42], [-9.65, 3.51, 8.43], [-7.99, 4.87, 9.54], [-7.91, 0.82, 9.54], [-5.95, 3.49, 9.8], [-9.95, 7.54, 9.8], [-7.18, 6.72, 10.79], [-8.7, 2.67, 10.8], [-10.96, 5.38, 11.09], [-10.7, 1.33, 11.09], [-6.62, 2.67, 12.17], [-9.26, 6.72, 12.17], [-10.1, 5.5, 12.3], [-5.77, 1.45, 12.3], [-9.26, 4.29, 12.44], [-6.62, 0.24, 12.44], [-10.7, 1.58, 13.52], [-10.95, 5.63, 13.52], [-8.66, 0.3, 13.74], [-7.22, 4.35, 13.74], [-10.1, 3.47, 14.83], [-5.77, 7.52, 14.83], [-8.06, 2.19, 15.04], [-7.82, 6.24, 15.04], [-9.51, 7.58, 16.12], [-6.37, 3.53, 16.12], [-7.22, 2.32, 16.26], [-8.66, 6.37, 16.26], [-6.37, 1.11, 16.4], [-9.51, 5.15, 16.4], [-7.82, 6.49, 17.47], [-8.06, 2.44, 17.47], [-5.77, 5.21, 17.69], [-10.1, 1.16, 17.69], [-7.22, 0.29, 18.78], [-8.66, 4.34, 18.78], [-10.95, 7.11, 19.0], [-10.7, 3.06, 19.0], [-6.62, 4.4, 20.08], [-9.26, 0.35, 20.08], [-10.1, 7.23, 20.21], [-5.77, 3.18, 20.21], [-9.26, 6.02, 20.35], [-6.62, 1.97, 20.35], [-10.67, 3.28, 21.41], [-10.96, 7.33, 21.42], [-8.51, 2.48, 21.51], [-7.55, 6.03, 21.92], [-10.18, 5.07, 22.87], [-5.48, 1.11, 22.92], [-6.38, 5.74, 23.89], [-7.88, 0.09, 23.26], [-9.19, 2.06, 23.74], [-5.3, 4.4, 25.56], [-6.5, 4.46, 24.66], [-8.9, 0.66, 24.14], [-6.59, 3.32, 23.78], [-10.16, 8.01, 24.13], [-8.41, 0.68, 25.57], [-7.7, 4.57, 25.53], [-10.6, 6.1, 25.3], [-10.3, 3.48, 25.18], [-1.09, 4.6, 38.51], [-10.71, 6.62, 38.79], [-10.71, 6.62, 35.95], [-1.09, 4.59, 35.89], [-1.09, 4.59, 33.18], [-10.71, 6.62, 33.18], [-10.7, 6.63, 30.5], [-1.08, 4.59, 30.37], [-1.06, 4.59, 27.43], [-10.73, 6.73, 27.76], [-8.79, 4.6, 38.51], [-6.86, 6.62, 38.79], [-6.86, 6.62, 35.95], [-8.79, 4.59, 35.89], [-8.79, 4.59, 33.18], [-6.86, 6.62, 33.18], [-6.83, 6.65, 30.47], [-8.79, 4.6, 30.35], [-8.73, 4.63, 27.45], [-6.85, 6.63, 27.73], [-4.94, 4.6, 38.51], [-3.01, 6.62, 38.79], [-3.01, 6.62, 35.95], [-4.94, 4.59, 35.89], [-4.94, 4.59, 33.18], [-3.02, 6.62, 33.18], [-3.05, 6.63, 30.5], [-4.94, 4.59, 30.45], [-4.93, 4.58, 27.71], [-3.03, 6.54, 27.82], [-1.09, 0.55, 38.51], [-10.71, 2.57, 38.79], [-10.71, 2.57, 35.95], [-1.09, 0.55, 35.89], [-1.09, 0.54, 33.18], [-10.71, 2.57, 33.18], [-10.69, 2.57, 30.47], [-1.09, 0.55, 30.38], [-1.21, 0.53, 27.5], [-10.72, 2.5, 27.69], [-8.79, 0.55, 38.51], [-6.86, 2.57, 38.79], [-6.86, 2.57, 35.95], [-8.79, 0.55, 35.89], [-8.79, 0.54, 33.18], [-6.86, 2.57, 33.18], [-6.84, 2.53, 30.5], [-8.79, 0.54, 30.45], [-8.7, 0.58, 27.69], [-6.86, 2.58, 27.82], [-4.94, 0.55, 38.51], [-3.01, 2.57, 38.79], [-3.01, 2.57, 35.95], [-4.94, 0.55, 35.89], [-4.94, 0.54, 33.18], [-3.02, 2.57, 33.18], [-3.06, 2.54, 30.47], [-4.94, 0.54, 30.51], [-4.96, 0.53, 27.85], [-3.01, 2.59, 27.72]], "largest_force_eV_per_A": 0.05}, "notes_on_the_results": {"known_limit": "Against measurements of liquid metals on crystals with a gap, this method's works of separation did worse than predicting no change. They are those of ideal, clean faces, and can be many times the measured ones, above all on diamond, SiC and nitrides. Where our DFT code holds a lanthanide's 4f shell in the core, it uses pslibrary's PAW files with an added f projector. That projector was set by agreement with VASP, so a repeat in VASP isn't wholly independent. Our DFT code often warns that a k-mesh, which is shifted off Γ, lacks the crystal's symmetry. For 107 bulk crystals with that warning, the HSE06 gaps were within 0.1 eV of VASP's. Its effect on the slabs is untested. ", "warnings": ["The joined cell has rearranged, moving an atom of O in Ag₂SO₄ by 2.6 Å, and another search could end elsewhere."]}, "run_times": ["structure search with the learned potential PET-MAD and D3 (200 atoms): 1,067 s on 16 vCPUs (AMD EPYC).", "r²SCAN+rVV10 potentials and edges of a bulk crystal in our DFT code (14 atoms): 7 s on 16 vCPUs (AMD EPYC).", "HSE06 band edges of a bulk crystal in our DFT code (14 atoms): 24 s on 16 vCPUs (AMD EPYC).", "r²SCAN+rVV10 relaxation of a slab in our DFT code, 3 runs (60 to 200 atoms): 66 to 1,325 s each on 16 vCPUs (AMD EPYC).", "r²SCAN+rVV10 single point of a slab in our DFT code (200 atoms): 241 s on 60 vCPUs (AMD EPYC).", "r²SCAN+rVV10 single point of a slab in our DFT code, 2 runs (60 to 140 atoms): 63 to 202 s each on 16 vCPUs (AMD EPYC)."]}